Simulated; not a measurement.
{"material": "amorphous Si₇₉Sc₂₁ oxide", "family": "silicate, aluminate and oxynitride glasses", "design": {"Al": 0, "Mg": 0, "Sr": 0, "La": 0, "Y": 0, "Sc": 21, "Ta": 0, "Ti": 0, "nitrogen": 0}, "nominal_atomic_percent": {"Si": 27.29, "Sc": 7.25, "O": 65.46}, "method": "One small cell of this glass, which a learned potential quenched from the melt. r²SCAN in the DFT code relaxed the atoms without spin, in a cell whose volume the potential had set, and HSE06 was run on the result. A gap lies between a cell's highest filled and lowest empty levels at Γ, so tail and defect states count. The formation energy is from the elements' crystals and O₂ and N₂ molecules, with no correction. The quench is many orders of magnitude faster than any real melt's, and the glass has no hydrogen or pores, so a deposited film may be denser or lighter. This composition may crystallise or unmix when it is really melted.", "check_against_measurements": "None of these values has been checked against measurements.", "atoms_in_the_cell": {"O": 53, "Sc": 6, "Si": 22}, "shows_crystalline_order": false, "formation_energy_ev_per_atom": -3.043, "r2scan_gap_ev": 4.09, "hse06_gap_ev": 5.444, "relaxation": {"converged": true, "steps": 6, "energy_change_ev": -0.091, "largest_force_left_ev_per_angstrom": 0.027}, "structure_from_the_learned_potential": {"cubic_cell_side_angstrom": 10.586, "positions_angstrom": {"O": [[9.23, 8.721, 9.478], [4.469, 8.966, 1.009], [7.713, 9.58, 5.54], [0.1, 0.493, 2.495], [8.504, 6.507, 3.16], [5.928, 3.872, 5.374], [9.434, 4.154, 2.165], [6.386, 5.562, 7.388], [2.413, 10.275, 1.592], [6.718, 7.301, 5.407], [3.02, 1.71, 4.754], [10.12, 9.148, 4.24], [7.779, 1.982, 0.566], [7.19, 8.074, 8.023], [3.94, 5.373, 6.272], [1.725, 2.63, 6.819], [7.901, 1.624, 6.422], [4.586, 9.072, 6.313], [2.064, 2.26, 2.339], [6.513, 10.453, 1.991], [10.317, 3.993, 10.049], [6.534, 2.671, 3.041], [4.088, 9.174, 3.558], [7.718, 2.708, 8.755], [0.124, 6.557, 9.268], [7.433, 5.584, 0.873], [1.547, 5.66, 0.687], [6.134, 5.327, 3.158], [1.889, 4.478, 8.918], [4.427, 1.252, 2.574], [0.656, 5.527, 6.522], [10.569, 7.754, 0.997], [6.19, 0.594, 4.474], [0.479, 6.138, 3.05], [8.797, 6.567, 6.521], [5.53, 1.75, 9.735], [8.761, 0.87, 4.079], [3.885, 9.614, 8.769], [3.036, 1.744, 9.099], [9.091, 3.971, 7.085], [4.826, 0.963, 7.276], [4.74, 3.504, 7.826], [6.849, 8.669, 10.566], [6.47, 7.815, 2.385], [7.492, 0.067, 9.099], [1.257, 8.992, 9.634], [2.437, 0.036, 6.729], [2.393, 7.699, 2.16], [9.532, 4.778, 4.719], [0.57, 0.885, 5.098], [1.08, 1.225, 0.082], [10.074, 1.708, 8.066], [4.112, 3.694, 3.416]], "Sc": [[2.289, 4.595, 6.94], [5.636, 8.961, 4.784], [1.04, 2.467, 8.993], [8.508, 3.851, 0.484], [8.704, 7.96, 4.809], [2.596, 10.339, 9.971]], "Si": [[6.07, 9.021, 1.318], [5.266, 4.586, 6.693], [3.318, 9.004, 2.19], [7.167, 6.889, 6.922], [5.699, 3.907, 3.761], [7.682, 9.043, 9.246], [6.0, 1.126, 2.91], [4.524, 2.014, 8.484], [0.803, 5.213, 9.889], [9.687, 5.293, 3.218], [7.682, 0.583, 5.234], [8.769, 2.449, 7.536], [1.113, 6.835, 1.733], [10.22, 0.151, 3.996], [3.369, 2.264, 3.292], [1.913, 1.312, 5.879], [7.149, 1.53, 9.756], [3.937, 10.15, 7.269], [0.015, 8.056, 9.953], [9.722, 5.177, 6.264], [7.094, 6.27, 2.268], [1.341, 0.98, 1.637]]}}, "structure_relaxed_by_dft": {"cubic_cell_side_angstrom": 10.586, "positions_angstrom": {"O": [[9.223, 8.721, 9.481], [4.472, 8.964, 1.004], [7.705, 9.57, 5.494], [0.121, 0.473, 2.486], [8.514, 6.525, 3.161], [5.916, 3.858, 5.382], [9.473, 4.157, 2.192], [6.383, 5.546, 7.394], [2.425, 10.267, 1.58], [6.719, 7.307, 5.423], [3.018, 1.735, 4.744], [10.11, 9.171, 4.251], [7.75, 1.979, 0.543], [7.166, 8.072, 8.021], [3.932, 5.373, 6.272], [1.734, 2.66, 6.812], [7.948, 1.59, 6.404], [4.629, 9.094, 6.331], [2.07, 2.252, 2.324], [6.506, 10.441, 1.991], [10.294, 3.969, 10.06], [6.524, 2.682, 3.029], [4.086, 9.181, 3.565], [7.699, 2.688, 8.722], [0.095, 6.541, 9.299], [7.445, 5.554, 0.897], [1.493, 5.637, 0.721], [6.15, 5.332, 3.191], [1.854, 4.47, 8.937], [4.435, 1.26, 2.568], [0.657, 5.575, 6.514], [10.58, 7.769, 1.006], [6.202, 0.596, 4.461], [0.482, 6.178, 3.086], [8.786, 6.561, 6.546], [5.513, 1.735, 9.721], [8.772, 0.883, 4.043], [3.903, 9.647, 8.752], [3.024, 1.718, 9.077], [9.123, 3.958, 7.091], [4.825, 0.999, 7.25], [4.714, 3.515, 7.839], [6.843, 8.646, 10.568], [6.474, 7.805, 2.38], [7.467, 0.054, 9.083], [1.26, 8.961, 9.613], [2.454, 0.058, 6.715], [2.415, 7.691, 2.14], [9.529, 4.796, 4.729], [0.57, 0.91, 5.095], [1.077, 1.201, 0.076], [10.077, 1.695, 8.077], [4.11, 3.702, 3.411]], "Sc": [[2.275, 4.62, 6.97], [5.627, 8.952, 4.793], [1.035, 2.465, 9.008], [8.517, 3.832, 0.532], [8.736, 7.964, 4.821], [2.598, 10.306, 9.953]], "Si": [[6.068, 9.005, 1.317], [5.248, 4.578, 6.701], [3.333, 9.011, 2.194], [7.153, 6.878, 6.926], [5.692, 3.909, 3.77], [7.673, 9.036, 9.243], [6.003, 1.128, 2.898], [4.505, 2.021, 8.476], [0.773, 5.198, 9.911], [9.704, 5.313, 3.228], [7.698, 0.576, 5.2], [8.779, 2.434, 7.532], [1.111, 6.842, 1.745], [10.234, 0.173, 3.994], [3.373, 2.268, 3.276], [1.92, 1.339, 5.878], [7.126, 1.525, 9.729], [3.95, 10.189, 7.253], [0.012, 8.047, 9.963], [9.73, 5.186, 6.28], [7.105, 6.263, 2.276], [1.357, 0.969, 1.627]]}}, "run_times": ["a learned potential's quench at 7 K/ps in LAMMPS, 4 melts to a run, 4 runs (400 to 402 atoms): 5,118 to 5,184 s each on 4 vCPUs (AMD EPYC).", "a learned potential's quench of 6 small cells in LAMMPS (81 atoms): 230 s on 4 vCPUs (AMD EPYC).", "r²SCAN relaxation, 6 runs (81 atoms): 18 to 52 s each on 16 vCPUs (AMD EPYC).", "r²SCAN single point, 6 runs (81 atoms): 7 to 10 s each on 16 vCPUs (AMD EPYC, Intel Xeon).", "HSE06 single point, 6 runs (81 atoms): 16 to 27 s each on 16 vCPUs (AMD EPYC, Intel Xeon)."]}